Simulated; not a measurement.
{"property": "nucleation of a metal on a surface: a small cluster, flat against heaped", "metal": "Rh", "atoms": 3, "substrate": "bare β-Mo₂N(001)", "series": ["Rh clusters on bare β-Mo₂N(001), by the number of atoms", "Clusters of 3 atoms on bare β-Mo₂N(001), by the metal", "Clusters of 3 Rh atoms, by the substrate"], "slab": "The slab was cut from the bulk crystal, with 4 atomic layers. The lowest 2 are held at the bulk's places. Its cell has 96 atoms. In r²SCAN+rVV10 this slab is slightly lower with weak magnetic moments, which may be an artefact of the functional.", "method": "Plane-wave PAW DFT, with a dipole correction, a 3×3 k-mesh and 0.15 eV of Gaussian smearing, from which the energies are extrapolated to none. PBEsol (cutoff 510 eV) chose the structures. r²SCAN+rVV10 (510 eV) and RPBE (510 eV) relaxed those again wherever they give a value, with no wider search. All are on r²SCAN+rVV10's lattice. In the DFT code each final energy had a search for lower electronic states with collinear spins, which doesn't try every magnetic order. There is no spin–orbit, zero-point or thermal term, and no vibrations were calculated. The free atom is in each method's lowest state, which needn't be the real atom's.", "search": "The learned potentials PET-MAD-S v1.6.0 and PET-OMat-S v1.0.0 (with D3) and a third one relaxed 390 random, grown and altered starts, and any that split or came within 4.3 Å of its periodic image was dropped. PBEsol at 450 eV on a 2×2 k-mesh shifted off Γ began to relax 15 of their low structures, and went on with 7, of which 4 had the full settings. A potential also chose some of the relaxations' steps, but every structure here ends on DFT's own forces (at most 0.06 eV/Å, or 0.08 in the other relaxed methods).", "definitions": "A cluster is heaped if an atom sits on top of others, or stands over 1.2 Å above one and clearly further from the slab, so an upright one counts. Any other is called flat, and can be tilted, puckered or even three-dimensional. Either may be a saddle. One under which a bond of the slab has parted counts apart, as reacted. Reactions, alloying and defects weren't searched for. But for their difference, the energies are of the lower of flat and heaped, and a positive binding is a gain.", "known_errors": "This method missed our own marks against measurements. In r²SCAN+rVV10, dimers' binding on metals had a median error of 47% (0.09 eV; always guessing the measured median gives 34%), too strong in 6 of 14, with the right sign in 10 of 11 changes over 0.1 eV. Lone atoms' binding, nearly all on metals, had a median error of 26% (0.53 eV; always guessing the measured median gives 15%), too strong in 21 of 26, with the right sign in 48 of 62 changes over 0.1 eV. Whether the flat cluster of six is the lower gave the observed wetting in 50 of 59 pairs, and wrongly said 'wets' in 9 and 'does not wet' in 0, while guessing that metals alone are wetted gets 50. No nitride, silica or passivated face was among these. A search of twice the effort from another seed, on 25 random pairs of this sort, ended over 0.1 eV lower for 8 of 129 structures and as much higher for 1 (by at most 1.2 eV, or 11% of that one's binding against free atoms). It found 6 forms that the first hadn't, and missed 3. With a denser mesh (and a metal one layer thicker) or a wider sheet, the binding per atom of 12 clusters of four against free atoms moved by at most 0.09 eV (2%). Heaped less flat moved by at most 0.11 eV (10% of its mean size), but for one case whose new search missed the lowest heap, by 2.0 eV.", "doubts": ["Some of these results are doubtful; see the notes after them."], "energies_eV": {"binding per atom, against lone adatoms": {"PBEsol": -0.08, "r²SCAN+rVV10": -0.09, "RPBE": -0.19}, "binding of the last atom, against a lone adatom": {"PBEsol": 0.38, "r²SCAN+rVV10": 0.31, "RPBE": 0.22}, "energy per atom over the bulk metal": {"PBEsol": 0.74, "r²SCAN+rVV10": 0.74, "RPBE": 0.58}, "binding per atom, against free atoms": {"PBEsol": 5.93, "r²SCAN+rVV10": 5.05, "RPBE": 4.4}}, "agreement_on_the_sign": {"binding per atom, against lone adatoms": "all 3 methods agree"}, "forms_not_found": {"heaped": "Of the heaped structures that PBEsol followed, 3 became flat."}, "reacted_over_the_lowest_intact_in_PBEsol_eV": -0.75, "structures_in_PBEsol": {"surface_cell_ang": [[12.01, 0.0], [0.0, 12.01]], "flat": {"shape": "planar", "raised_atoms": 0, "distances_between_neighbours_ang": [2.63, 2.67], "each_atom's_nearest_in_the_slab_ang": ["Mo 2.57, Mo 2.58, Mo 2.63, Mo 2.68", "Mo 2.54, Mo 2.57, Mo 2.63, Mo 2.73", "N 1.90"], "heights_over_the_clean_slab's_highest_atom_but_H_ang": [1.36, 1.32, 1.58], "largest_move_of_a_slab_atom_but_H_ang": 0.35, "bader_charge_e": -1.25, "atoms'_Hirshfeld_moments_muB": [0.0, 0.0, 0.0], "moment_of_the_cell_muB": 0.0, "work_function_eV": 4.16, "binding_within_the_cluster_lifted_off_and_frozen_eV": 5.49, "binding_of_that_frozen_cluster_to_the_slab_eV": 12.31, "distance_to_its_periodic_image_ang": 9.4, "atoms_from_its_middle_ang": ["Rh 1.03 1.85 -0.06", "Rh -1.83 -1.08 -0.10", "Rh 0.81 -0.76 0.16"], "nearest_slab_atoms_ang": ["N 1.18 -1.38 -1.61", "Mo -0.57 0.53 -1.59", "Mo -0.59 -2.71 -1.66", "Mo 2.58 0.52 -1.63", "Mo -3.42 0.30 -1.68", "Mo -0.41 3.33 -1.68", "Mo 2.48 3.35 -1.73", "Mo -3.44 -2.58 -1.72", "Mo 2.61 -2.69 -1.81", "N -2.06 1.96 -1.48", "N 4.10 1.92 -1.40", "N 1.03 4.93 -1.45", "N -2.03 -4.21 -1.40"]}, "reacted": {"shape": "planar", "distances_between_neighbours_ang": [2.59, 2.59], "each_atom's_nearest_in_the_slab_ang": ["N 1.95", "N 1.95", "Mo 2.63, Mo 2.63, Mo 2.69, Mo 2.92"], "heights_over_the_clean_slab's_highest_atom_but_H_ang": [1.01, 1.02, 1.39], "slab_bonds_parted": {"Mo–N": 6}, "largest_move_of_a_slab_atom_but_H_ang": 1.94, "bader_charge_e": -1.11, "atoms'_Hirshfeld_moments_muB": [0.0, 0.0, 0.0], "moment_of_the_cell_muB": 0.0, "work_function_eV": 4.36, "distance_to_its_periodic_image_ang": 9.5, "atoms_from_its_middle_ang": ["Rh -0.93 1.75 -0.13", "Rh 1.75 -0.93 -0.12", "Rh -0.81 -0.81 0.25"], "nearest_slab_atoms_ang": ["N 3.70 -0.98 -0.13", "N -0.98 3.70 -0.13", "Mo 0.53 0.52 -1.66", "Mo -2.56 0.29 -1.38", "Mo 0.30 -2.56 -1.38", "Mo -2.40 3.69 -1.42", "Mo 3.69 -2.40 -1.42", "Mo 0.55 3.72 -1.36", "Mo 3.72 0.55 -1.36", "Mo -2.45 -2.45 -1.53", "Mo -1.02 2.14 -3.25", "Mo 2.14 -1.02 -3.26"]}}, "lone_adatom": {"binding_against_the_free_atom_eV": {"PBEsol": 6.01, "r²SCAN+rVV10": 5.14, "RPBE": 4.59}, "in_PBEsol": {"each_atom's_nearest_in_the_slab_ang": ["Mo 2.60, Mo 2.60, Mo 2.65, Mo 2.65"], "heights_over_the_clean_slab's_highest_atom_but_H_ang": [1.35], "largest_move_of_a_slab_atom_but_H_ang": 0.09, "bader_charge_e": -0.57, "atoms'_Hirshfeld_moments_muB": [0.0], "moment_of_the_cell_muB": 0.0, "work_function_eV": 3.9}}, "free_atom's_unpaired_electrons": {"PBEsol": 3.0, "r²SCAN+rVV10": 3.0, "RPBE": 3.0}, "bulk_metal_cohesive_energy_eV": {"PBEsol": 6.67, "r²SCAN+rVV10": 5.79, "RPBE": 4.99}, "clean_slab_in_PBEsol": {"work_function_eV": 3.91}, "other_runs": "Those of the lone adatom, the clean slab and the other references are in this pair's record of two atoms, and each smaller cluster's in its own.", "notes_on_the_results": {"doubts": ["With 2 and 3 Rh a reacted structure lies lower in PBEsol, so the intact ones that the energies use are only metastable.", "The clean slab is magnetic in r²SCAN+rVV10, which may be an artefact, and the energies there include whatever of that magnetism the metal quenches."]}, "run_times": ["relaxations with a learned potential, and not DFT, 4 runs (99 atoms): 1 to 18 s each on one shared H100.", "search for a cluster's structures on the learned potential PET-MAD-S v1.6.0 (99 atoms): 692 s on 8 vCPUs (AMD EPYC).", "search for a cluster's structures on the learned potential PET-OMat-S v1.0.0 (99 atoms): 623 s on 8 vCPUs (AMD EPYC).", "PBEsol points of a first look at a cluster, in the DFT code, 7 runs (99 atoms): 103 to 303 s each on 16 vCPUs (AMD EPYC, Intel Xeon).", "PBEsol points of a first look at a cluster (first steps chosen on PET-MAD-S v1.6.0, corrected to them), in the DFT code, 4 runs (99 atoms): 153 to 242 s each on 16 vCPUs (AMD EPYC, Intel Xeon).", "PBEsol points of a first look at a cluster (first steps chosen on PET-OMat-S v1.0.0, corrected to them), in the DFT code, 4 runs (99 atoms): 118 to 211 s each on 16 vCPUs (AMD EPYC, Intel Xeon).", "PBEsol points that relax a cluster (first steps chosen on PET-OMat-S v1.0.0, corrected to them), in the DFT code, 2 runs (99 atoms): 165 to 198 s each on 8 vCPUs (Intel Xeon).", "PBEsol points that relax a cluster (first steps chosen on PET-MAD-S v1.6.0, corrected to them), in the DFT code, 3 runs (99 atoms): 154 to 315 s each on 8 vCPUs (Intel Xeon).", "PBEsol points that relax a cluster, in the DFT code (99 atoms): 83 s on 16 vCPUs (AMD EPYC).", "PBEsol points that relax a cluster, with the search for lower states (first steps chosen on PET-OMat-S v1.0.0, corrected to them), in the DFT code, 2 runs (99 atoms): 263 to 389 s each on 32 vCPUs (AMD EPYC).", "PBEsol points that relax a cluster, with the search for lower states, in the DFT code (99 atoms): 355 s on 32 vCPUs (AMD EPYC).", "PBEsol points that relax a cluster, with the search for lower states (first steps chosen on PET-MAD-S v1.6.0, corrected to them), in the DFT code (99 atoms): 322 s on 32 vCPUs (AMD EPYC).", "PBEsol points that relax a cluster (first steps chosen on PET-MAD-S v1.6.0, corrected to them), in the DFT code (99 atoms): 616 s on 16 vCPUs (AMD EPYC).", "r²SCAN+rVV10 points that relax a cluster, with the search for lower states (first steps chosen on PET-OMat-S v1.0.0, corrected to them), in the DFT code (99 atoms): 2,002 s on 32 vCPUs (Intel Xeon).", "RPBE points that relax a cluster, with the search for lower states (first steps chosen on PET-OMat-S v1.0.0, corrected to them), in the DFT code (99 atoms): 401 s on 32 vCPUs (AMD EPYC).", "PBEsol single points of a cluster lifted off its slab, with the search for lower states, in the DFT code (3 atoms): 145 s on 8 vCPUs (Intel Xeon)."]}